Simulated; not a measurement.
{"series": "Selective deposition: MoOF₄ [tetrafluorooxomolybdenum] on a layer of each inhibitor on bare Mo(110)", "what_changes": "the inhibitor", "about": "These values are gathered from the members' own records, and the series may have further members that aren't given here. A pair of members is compared in the methods that have both. The methods disagree on it if two put it in opposite orders, each by more than any stated margin, and it's otherwise too close to tell if one is within that margin. Signs are counted likewise. A percentage is null where the mean size is within the margin. Agreement between methods doesn't show that they're right.", "quantities": [{"quantity": "the whole precursor's adsorption energy on the full layer, in eV", "methods_and_checks": ["Plane-wave PAW DFT on slabs in the DFT code. Learned potentials proposed the structures, r²SCAN+rVV10 converged them, and any other method is a single point on those. Energies have no zero-point terms. Each member has the fastest of its searched reactions, by transition-state theory at 250 °C and 10 Pa, so the sort can change along the series. A product can fall back until its by-product leaves, or until a further step uses it up, which is assumed to take a second. An H atom that splits off an arriving molecule on a metal is assumed not to return. The layer is one packing in a small periodic cell, on an ideal slab, and a missing molecule repeats in every cell. A real layer has a range of gaps, and boundaries and dirt, and can spread aside to make room. A co-reactant can also change it, as by hydrolysing a silane's remaining ligands. So these numbers don't say whether a real film grows. No barrier in a layer has been checked against a measurement. Forty cases on layers were searched again, from another seed and with twice the effort. In r²SCAN+rVV10, 76 bound states moved by 0.06 eV on average (5% of the binding), and three were lower by 0.2 to 0.9 eV. 126 reactions' tops moved by 0.15 eV (13% of their mean distance from the gas's level): 12 were lower by 0.2 to 1.3 eV, and 14 higher by 0.2 to 1.0. So the fastest rate at 250 °C moved over a hundredfold on 17 of 75 faces. Both searches share their potentials and their rules for sites, and can miss the same path. These are calculated steps on ideal slabs, and no forecast of whether or where a film grows, even where the methods agree. A rule that we built on such steps called 22 of 50 published cases of selective deposition rightly (44%), where always saying “no selectivity” gets 25."], "members": [{"member": "AcOH [acetic acid]", "r²SCAN+rVV10": -1.98, "rev-vdW-DF2": -1.36, "optB88-vdW": -1.63}, {"member": "SiMe₂(NMe₂)₂ [bis(dimethylamino)dimethylsilane]", "r²SCAN+rVV10": -4.01, "rev-vdW-DF2": -3.33, "optB88-vdW": -3.56}, {"member": "SiMe₃(NMe₂) [(dimethylamino)trimethylsilane]", "r²SCAN+rVV10": -3.78, "rev-vdW-DF2": -2.96, "optB88-vdW": -3.16}]}, {"quantity": "the energy of the fastest reaction's top on the full layer, from the reactants, in eV", "methods_and_checks": ["Plane-wave PAW DFT on slabs in the DFT code. Learned potentials proposed the structures, r²SCAN+rVV10 converged them, and any other method is a single point on those. Energies have no zero-point terms. Each member has the fastest of its searched reactions, by transition-state theory at 250 °C and 10 Pa, so the sort can change along the series. A product can fall back until its by-product leaves, or until a further step uses it up, which is assumed to take a second. An H atom that splits off an arriving molecule on a metal is assumed not to return. The layer is one packing in a small periodic cell, on an ideal slab, and a missing molecule repeats in every cell. A real layer has a range of gaps, and boundaries and dirt, and can spread aside to make room. A co-reactant can also change it, as by hydrolysing a silane's remaining ligands. So these numbers don't say whether a real film grows. No barrier in a layer has been checked against a measurement. Forty cases on layers were searched again, from another seed and with twice the effort. In r²SCAN+rVV10, 76 bound states moved by 0.06 eV on average (5% of the binding), and three were lower by 0.2 to 0.9 eV. 126 reactions' tops moved by 0.15 eV (13% of their mean distance from the gas's level): 12 were lower by 0.2 to 1.3 eV, and 14 higher by 0.2 to 1.0. So the fastest rate at 250 °C moved over a hundredfold on 17 of 75 faces. Both searches share their potentials and their rules for sites, and can miss the same path. These are calculated steps on ideal slabs, and no forecast of whether or where a film grows, even where the methods agree. A rule that we built on such steps called 22 of 50 published cases of selective deposition rightly (44%), where always saying “no selectivity” gets 25."], "members": [{"member": "AcOH [acetic acid]", "note": "[O]* + MoOF₄ → F* + [O]MoOF₃*, where the inhibitor's group is in square brackets. It's taken to have no barrier, which DFT didn't test."}, {"member": "SiMe₂(NMe₂)₂ [bis(dimethylamino)dimethylsilane]", "note": "MoOF₄ → MoOF₃* + F*. Somewhere on its path inhibitors have moved across the face, with no barrier calculated for that.", "r²SCAN+rVV10": -3.69, "rev-vdW-DF2": -3.07, "optB88-vdW": -3.32}, {"member": "SiMe₃(NMe₂) [(dimethylamino)trimethylsilane]", "note": "MoOF₄ → MoOF₃* + F*. Somewhere on its path inhibitors have moved across the face, with no barrier calculated for that.", "r²SCAN+rVV10": -3.65, "rev-vdW-DF2": -2.92, "optB88-vdW": -3.09}]}, {"quantity": "the energy of the fastest reaction's top on the layer with one molecule missing, from the reactants, in eV", "methods_and_checks": ["Plane-wave PAW DFT on slabs in the DFT code. Learned potentials proposed the structures, r²SCAN+rVV10 converged them, and any other method is a single point on those. Energies have no zero-point terms. Each member has the fastest of its searched reactions, by transition-state theory at 250 °C and 10 Pa, so the sort can change along the series. A product can fall back until its by-product leaves, or until a further step uses it up, which is assumed to take a second. An H atom that splits off an arriving molecule on a metal is assumed not to return. The layer is one packing in a small periodic cell, on an ideal slab, and a missing molecule repeats in every cell. A real layer has a range of gaps, and boundaries and dirt, and can spread aside to make room. A co-reactant can also change it, as by hydrolysing a silane's remaining ligands. So these numbers don't say whether a real film grows. No barrier in a layer has been checked against a measurement. Forty cases on layers were searched again, from another seed and with twice the effort. In r²SCAN+rVV10, 76 bound states moved by 0.06 eV on average (5% of the binding), and three were lower by 0.2 to 0.9 eV. 126 reactions' tops moved by 0.15 eV (13% of their mean distance from the gas's level): 12 were lower by 0.2 to 1.3 eV, and 14 higher by 0.2 to 1.0. So the fastest rate at 250 °C moved over a hundredfold on 17 of 75 faces. Both searches share their potentials and their rules for sites, and can miss the same path. These are calculated steps on ideal slabs, and no forecast of whether or where a film grows, even where the methods agree. A rule that we built on such steps called 22 of 50 published cases of selective deposition rightly (44%), where always saying “no selectivity” gets 25."], "members": [{"member": "AcOH [acetic acid]", "note": "MoOF₄ → its products* (Mo–F parted). It's taken to have no barrier, which DFT didn't test."}, {"member": "SiMe₂(NMe₂)₂ [bis(dimethylamino)dimethylsilane]", "note": "MoOF₄ → MoOF₃* + F*.", "r²SCAN+rVV10": -4.38, "rev-vdW-DF2": -3.81, "optB88-vdW": -3.98}, {"member": "SiMe₃(NMe₂) [(dimethylamino)trimethylsilane]", "note": "MoOF₄ → MoOF₃* + F*. It's taken to have no barrier, which DFT didn't test."}]}, {"quantity": "the whole precursor's adsorption energy on the layer with one molecule missing, in eV", "methods_and_checks": ["Plane-wave PAW DFT on slabs in the DFT code. Learned potentials proposed the structures, r²SCAN+rVV10 converged them, and any other method is a single point on those. Energies have no zero-point terms. Each member has the fastest of its searched reactions, by transition-state theory at 250 °C and 10 Pa, so the sort can change along the series. A product can fall back until its by-product leaves, or until a further step uses it up, which is assumed to take a second. An H atom that splits off an arriving molecule on a metal is assumed not to return. The layer is one packing in a small periodic cell, on an ideal slab, and a missing molecule repeats in every cell. A real layer has a range of gaps, and boundaries and dirt, and can spread aside to make room. A co-reactant can also change it, as by hydrolysing a silane's remaining ligands. So these numbers don't say whether a real film grows. No barrier in a layer has been checked against a measurement. Forty cases on layers were searched again, from another seed and with twice the effort. In r²SCAN+rVV10, 76 bound states moved by 0.06 eV on average (5% of the binding), and three were lower by 0.2 to 0.9 eV. 126 reactions' tops moved by 0.15 eV (13% of their mean distance from the gas's level): 12 were lower by 0.2 to 1.3 eV, and 14 higher by 0.2 to 1.0. So the fastest rate at 250 °C moved over a hundredfold on 17 of 75 faces. Both searches share their potentials and their rules for sites, and can miss the same path. These are calculated steps on ideal slabs, and no forecast of whether or where a film grows, even where the methods agree. A rule that we built on such steps called 22 of 50 published cases of selective deposition rightly (44%), where always saying “no selectivity” gets 25."], "members": [{"member": "SiMe₂(NMe₂)₂ [bis(dimethylamino)dimethylsilane]", "r²SCAN+rVV10": -4.54, "rev-vdW-DF2": -3.88, "optB88-vdW": -4.06}, {"member": "SiMe₃(NMe₂) [(dimethylamino)trimethylsilane]", "r²SCAN+rVV10": -4.46, "rev-vdW-DF2": -3.82, "optB88-vdW": -3.95}]}]}